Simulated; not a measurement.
{"property": "nucleation of a metal on a surface: a small cluster, flat against heaped", "metal": "Co", "atoms": 6, "substrate": "bare monoclinic HfO₂(-111)", "series": ["Co clusters on bare monoclinic HfO₂(-111), by the number of atoms", "Clusters of 6 atoms on bare monoclinic HfO₂(-111), by the metal", "Clusters of 6 Co atoms, by the substrate"], "slab": "The slab was cut from the bulk crystal, with 3 trilayers, of which the lowest is held. Its back is bare and relaxed. Its cell has 108 atoms.", "method": "Plane-wave PAW DFT, with a dipole correction, a 2×2 k-mesh and 0.03 eV of Gaussian smearing, from which the energies are extrapolated to none. r²SCAN+rVV10 (cutoff 570 eV) chose the structures. PBEsol (510 eV) and rev-vdW-DF2 (510 eV) relaxed those again wherever they give a value, with no wider search. All are on r²SCAN+rVV10's lattice. HSE06+D3(BJ) (510 eV) gives single points on r²SCAN+rVV10's structures. In the DFT code each final energy had a search for lower electronic states with collinear spins, which doesn't try every magnetic order. There is no spin–orbit, zero-point or thermal term, and no vibrations were calculated. The free atom is in each method's lowest state, which needn't be the real atom's.", "search": "The learned potentials PET-MAD-S v1.6.0 and PET-OMat-S v1.0.0 (with D3) and a third one relaxed 550 random, grown and altered starts, and any that split or came within 4.3 Å of its periodic image was dropped. r²SCAN+rVV10 at 450 eV on a 1×1 k-mesh shifted off Γ began to relax 28 of their low structures, and went on with 9, of which 3 had the full settings. A potential also chose some of the relaxations' steps, but every structure here ends on DFT's own forces (at most 0.06 eV/Å, or 0.08 in the other relaxed methods).", "definitions": "A cluster is heaped if an atom sits on top of others, or stands over 1.2 Å above one and clearly further from the slab, so an upright one counts. Any other is called flat, and can be tilted, puckered or even three-dimensional. Either may be a saddle. One under which a bond of the slab has parted counts apart, as reacted. Reactions, alloying and defects weren't searched for. But for their difference, the energies are of the lower of flat and heaped, and a positive binding is a gain.", "known_errors": "This method missed our own marks against measurements. In r²SCAN+rVV10, dimers' binding on metals had a median error of 47% (0.09 eV; always guessing the measured median gives 34%), too strong in 6 of 14, with the right sign in 10 of 11 changes over 0.1 eV. Lone atoms' binding, nearly all on metals, had a median error of 26% (0.53 eV; always guessing the measured median gives 15%), too strong in 21 of 26, with the right sign in 48 of 62 changes over 0.1 eV. Whether the flat cluster of six is the lower gave the observed wetting in 50 of 59 pairs, and wrongly said 'wets' in 9 and 'does not wet' in 0, while guessing that metals alone are wetted gets 50. No nitride, silica or passivated face was among these. A search of twice the effort from another seed, on 25 random pairs of this sort, ended over 0.1 eV lower for 8 of 129 structures and as much higher for 1 (by at most 1.2 eV, or 11% of that one's binding against free atoms). It found 6 forms that the first hadn't, and missed 3. With a denser mesh (and a metal one layer thicker) or a wider sheet, the binding per atom of 12 clusters of four against free atoms moved by at most 0.09 eV (2%). Heaped less flat moved by at most 0.11 eV (10% of its mean size), but for one case whose new search missed the lowest heap, by 2.0 eV.", "doubts": ["Some of these results are doubtful; see the notes after them."], "note": "Its flat form's atoms differ in height by 1.1 Å, so that form isn't a level layer.", "energies_eV": {"heaped less flat, for the whole cluster (positive if flat is lower)": {"r²SCAN+rVV10": -0.01, "HSE06+D3(BJ)": 0.07}, "binding per atom, against lone adatoms": {"r²SCAN+rVV10": 1.21, "PBEsol": 1.86, "rev-vdW-DF2": 1.67, "HSE06+D3(BJ)": 0.96}, "binding of the last atom, against a lone adatom": {"r²SCAN+rVV10": 1.76, "PBEsol": 2.42, "rev-vdW-DF2": 2.29}, "energy per atom over the bulk metal": {"r²SCAN+rVV10": 1.6, "PBEsol": 1.85, "rev-vdW-DF2": 1.73}, "binding per atom, against free atoms": {"r²SCAN+rVV10": 3.29, "PBEsol": 3.97, "rev-vdW-DF2": 3.44, "HSE06+D3(BJ)": 2.5}, "binding against two clusters, of 4 and 2 atoms": {"r²SCAN+rVV10": 2.0, "PBEsol": 2.53, "rev-vdW-DF2": 2.23, "HSE06+D3(BJ)": 1.45}, "binding against two clusters, of 3 and 3 atoms": {"r²SCAN+rVV10": 1.86, "PBEsol": 2.62, "rev-vdW-DF2": 2.12}}, "agreement_on_the_sign": {"heaped less flat, for the whole cluster (positive if flat is lower)": "too close to tell, as a value is within 0.05 eV of zero", "binding per atom, against lone adatoms": "all 4 methods agree"}, "changes_of_form": ["In PBEsol the flat cluster became heaped.", "In rev-vdW-DF2 the flat cluster became heaped."], "structures_in_r²SCAN+rVV10": {"surface_cell_ang": [[11.87, 0.0], [-4.94, 11.03]], "flat": {"shape": "three-dimensional", "raised_atoms": 0, "distances_between_neighbours_ang": [2.22, 2.24, 2.24, 2.35, 2.39, 2.49, 2.55, 2.57, 2.68, 2.74], "each_atom's_nearest_in_the_slab_ang": ["O 1.93", "O 1.90", "O 2.09", "O 2.01", "Hf 3.04, O 3.48", "O 1.97, O 2.14"], "heights_over_the_clean_slab's_highest_atom_but_H_ang": [1.06, 1.0, 1.19, 0.95, 1.69, 0.59], "largest_move_of_a_slab_atom_but_H_ang": 0.47, "bader_charge_e": 0.58, "atoms'_Hirshfeld_moments_muB": [2.0, 2.1, 1.9, 1.9, 2.1, 2.0], "moment_of_the_cell_muB": 12.0, "highest_filled_and_lowest_empty_level_on_the_mesh_from_the_vacuum_eV": [-4.25, -3.25], "binding_within_the_cluster_lifted_off_and_frozen_eV": 12.2, "binding_of_that_frozen_cluster_to_the_slab_eV": 7.54, "distance_to_its_periodic_image_ang": 7.6, "atoms_from_its_middle_ang": ["Co 1.92 -0.77 -0.02", "Co -0.24 -2.15 -0.08", "Co -2.35 -0.42 0.11", "Co 1.64 1.61 -0.13", "Co -0.09 -0.02 0.61", "Co -0.88 1.74 -0.49"], "nearest_slab_atoms_ang": ["O -0.98 -3.59 -1.06", "O 2.75 -1.11 -1.72", "O -0.49 3.59 -1.05", "O 2.52 2.90 -1.41", "O -3.72 -0.94 -1.38", "O -0.63 1.28 -2.57", "Hf -2.59 0.66 -2.28", "Hf 0.53 -0.55 -2.32", "O -3.15 2.77 -1.67", "Hf 3.70 0.89 -1.91", "O -1.42 -1.16 -2.48", "Hf 0.73 2.86 -2.59", "O 1.85 1.00 -3.16", "Hf -2.60 -2.76 -2.01", "O 1.04 -2.55 -3.00"]}, "heaped": {"shape": "three-dimensional", "raised_atoms": 1, "distances_between_neighbours_ang": [2.23, 2.25, 2.28, 2.34, 2.44, 2.44, 2.53, 2.53, 2.55, 2.68], "each_atom's_nearest_in_the_slab_ang": ["Hf 2.97", "O 1.92", "O 1.96, O 2.15", "O 1.93", "O 2.00", "O 2.15, O 2.26"], "heights_over_the_clean_slab's_highest_atom_but_H_ang": [1.7, 1.07, 0.58, 1.05, 0.95, 0.9], "largest_move_of_a_slab_atom_but_H_ang": 0.4, "bader_charge_e": 0.6, "atoms'_Hirshfeld_moments_muB": [2.1, 2.0, 2.0, 2.1, 1.9, 2.0], "moment_of_the_cell_muB": 12.0, "highest_filled_and_lowest_empty_level_on_the_mesh_from_the_vacuum_eV": [-4.25, -3.22], "binding_within_the_cluster_lifted_off_and_frozen_eV": 12.31, "binding_of_that_frozen_cluster_to_the_slab_eV": 7.44, "distance_to_its_periodic_image_ang": 7.8, "atoms_from_its_middle_ang": ["Co -0.11 0.05 0.66", "Co 1.87 -0.74 0.02", "Co -0.95 1.80 -0.46", "Co -0.21 -2.20 0.01", "Co 1.55 1.67 -0.09", "Co -2.15 -0.57 -0.14"], "nearest_slab_atoms_ang": ["O 2.61 -1.03 -1.73", "O -1.14 -3.54 -1.02", "O -0.65 3.66 -1.01", "O 2.36 2.98 -1.37", "O -0.79 1.36 -2.56", "O -3.88 -0.87 -1.38", "O -1.58 -1.07 -2.27", "Hf -2.77 0.78 -2.24", "Hf 0.39 -0.46 -2.22", "Hf 3.55 0.96 -1.88", "Hf 0.57 2.93 -2.55", "O -3.31 2.84 -1.63", "Hf -2.78 -2.74 -1.99", "O 1.69 1.08 -3.12", "O 0.88 -2.48 -2.95", "Hf 2.95 -3.01 -2.21", "Hf -0.08 -4.41 -2.55"]}}, "states_in_HSE06+D3(BJ)": {"flat": {"moment_of_the_cell_muB": 12.0, "highest_filled_and_lowest_empty_level_on_the_mesh_from_the_vacuum_eV": [-4.43, -2.61]}, "heaped": {"moment_of_the_cell_muB": 12.0, "highest_filled_and_lowest_empty_level_on_the_mesh_from_the_vacuum_eV": [-4.48, -2.6]}, "clean slab": {"band_edges_from_the_vacuum_on_a_2x2_mesh_through_Gamma_eV": [-7.52, -1.91]}, "D3's_part_of_heaped_less_flat_which_can_jump_with_coordination_eV": 0.01}, "lone_adatom": {"binding_against_the_free_atom_eV": {"r²SCAN+rVV10": 2.08, "PBEsol": 2.11, "rev-vdW-DF2": 1.78, "HSE06+D3(BJ)": 1.53}, "in_r²SCAN+rVV10": {"each_atom's_nearest_in_the_slab_ang": ["O 1.92"], "heights_over_the_clean_slab's_highest_atom_but_H_ang": [0.78], "largest_move_of_a_slab_atom_but_H_ang": 0.2, "bader_charge_e": 0.18, "atoms'_Hirshfeld_moments_muB": [2.7], "moment_of_the_cell_muB": 3.0, "highest_filled_and_lowest_empty_level_on_the_mesh_from_the_vacuum_eV": [-4.53, -2.75]}}, "free_atom's_unpaired_electrons": {"r²SCAN+rVV10": 3.0, "PBEsol": 3.0, "rev-vdW-DF2": 3.0, "HSE06+D3(BJ)": 3.0}, "bulk_metal_cohesive_energy_eV": {"r²SCAN+rVV10": 4.89, "PBEsol": 5.82, "rev-vdW-DF2": 5.17}, "fcc_Co_over_the_hcp_that_is_the_reference_eV": {"r²SCAN+rVV10": -0.04, "PBEsol": 0.02, "rev-vdW-DF2": 0.02}, "clean_slab_in_r²SCAN+rVV10": {"band_edges_from_the_vacuum_on_a_2x2_mesh_through_Gamma_eV": [-6.84, -2.35]}, "other_runs": "Those of the lone adatom, the clean slab and the other references are in this pair's record of two atoms, and each smaller cluster's in its own.", "notes_on_the_results": {"doubts": ["With 1 Co a reacted structure lies lower in r²SCAN+rVV10, so the intact ones that the energies use are only metastable.", "The program questioned the state or energy of the flat cluster in HSE06+D3(BJ) (dispersion_reference_change) and the heaped cluster in HSE06+D3(BJ) (dispersion_reference_change)."]}, "run_times": ["relaxations with a learned potential, and not DFT, 5 runs (114 atoms): 1 to 28 s each on one shared H100.", "search for a cluster's structures on the learned potential PET-MAD-S v1.6.0 (114 atoms): 1,577 s on 8 vCPUs (AMD EPYC).", "search for a cluster's structures on the learned potential PET-OMat-S v1.0.0 (114 atoms): 1,041 s on 8 vCPUs (AMD EPYC).", "r²SCAN+rVV10 points of a first look at a cluster, in the DFT code, 11 runs (114 atoms): 319 to 881 s each on 8 vCPUs (AMD EPYC).", "r²SCAN+rVV10 points of a first look at a cluster (first steps chosen on PET-MAD-S v1.6.0, corrected to them), in the DFT code, 8 runs (114 atoms): 459 to 1,187 s each on 8 vCPUs (AMD EPYC, Intel Xeon).", "r²SCAN+rVV10 points of a first look at a cluster (first steps chosen on PET-OMat-S v1.0.0, corrected to them), in the DFT code, 9 runs (114 atoms): 399 to 1,197 s each on 8 vCPUs (AMD EPYC, Intel Xeon).", "r²SCAN+rVV10 points that relax a cluster, in the DFT code, 3 runs (114 atoms): 971 to 1,508 s each on 8 vCPUs (AMD EPYC).", "r²SCAN+rVV10 points that relax a cluster (first steps chosen on PET-OMat-S v1.0.0, corrected to them), in the DFT code, 5 runs (114 atoms): 649 to 2,140 s each on 8 vCPUs (AMD EPYC).", "r²SCAN+rVV10 points that relax a cluster (first steps chosen on PET-MAD-S v1.6.0, corrected to them), in the DFT code (114 atoms): 1,335 s on 8 vCPUs (AMD EPYC).", "r²SCAN+rVV10 points that relax a cluster, with the search for lower states (first steps chosen on PET-OMat-S v1.0.0, corrected to them), in the DFT code (114 atoms): 3,270 s on 16 vCPUs (AMD EPYC).", "r²SCAN+rVV10 points that relax a cluster, with the search for lower states, in the DFT code, 2 runs (114 atoms): 4,107 to 5,257 s each on 16 vCPUs (AMD EPYC).", "PBEsol points that relax a cluster, with the search for lower states (first steps chosen on PET-OMat-S v1.0.0, corrected to them), in the DFT code (114 atoms): 1,778 s on 16 vCPUs (AMD EPYC).", "rev-vdW-DF2 points that relax a cluster, with the search for lower states (first steps chosen on PET-OMat-S v1.0.0, corrected to them), in the DFT code (114 atoms): 1,579 s on 16 vCPUs (AMD EPYC).", "HSE06+D3(BJ) single point of a cluster on its slab, with the search for lower states, in the DFT code, 2 runs (114 atoms): 314 to 394 s each on one H200.", "r²SCAN+rVV10 single points of a cluster lifted off its slab, with the search for lower states, in the DFT code, 2 runs (6 atoms): 1,194 to 1,678 s each on 8 vCPUs (AMD EPYC).", "PBEsol points that relax a cluster, with the search for lower states, in the DFT code (114 atoms): 1,832 s on 16 vCPUs (AMD EPYC).", "rev-vdW-DF2 points that relax a cluster, with the search for lower states, in the DFT code (114 atoms): 2,570 s on 16 vCPUs (AMD EPYC)."]}